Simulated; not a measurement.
{"subject": "Diffusion of Al along the Σ13 (31-40)[0001] symmetric tilt boundary of Ru (hcp)", "series": ["Solutes and the host's own atoms diffusing along the Σ13 (31-40)[0001] symmetric tilt boundary of Ru (hcp), in which the moving element changes", "Diffusion of Al along grain boundaries of Ru (hcp), in which the boundary changes", "Diffusion of Al along the Σ13 (31-40)[0001] symmetric tilt boundary of metals, in which the host changes"], "method": "Plane-wave PAW r²SCAN, at a cutoff of 450 eV, with no spin–orbit coupling, zero-point energy, tunnelling or entropy. The periodic cell has 144 sites and one defect, 8.5 Å from its images. Its size is fixed, as are the atoms at its second boundary, 12.0 Å away. The perfect crystal's cell has 96 sites, and meshes that are about as dense. A learned potential proposed the defect's forms and the hops between them, some of several atoms at once, within about 4.5 Å of the boundary. An optimiser of ours then relaxed on r²SCAN's forces the forms that might be lowest, and the forms and saddles of the lowest routes, aiming at 0.03 eV/Å, on 5 k-points and with a Gaussian smearing of 0.25 eV. Those runs had no spin. It passed by those of the host's hops that the potential, corrected by the case's DFT results, put about 0.3 eV or more under their route's top. Hops in which atoms pass from site to site in a ring round the cell were left out. Each relaxed hop was traced from end to end, in steps that move no atom by more than about 1 Å, so a short one may have no points but its ends and its top. No frequencies were calculated. Each energy is a single point on 30 k-points, with a search for lower electronic states, extrapolated from a smearing of 0.15 eV. There the program solves a few k-points and interpolates to the rest, and the search's trials take a coarser mesh. The other methods are such single points on r²SCAN's deciding structures, on 30 k-points, scaled to their own volume of Ru: PBEsol (360 eV, lengths × 0.9954) and RPBE (360 eV, lengths × 1.0116). Lengths, charges and moments are r²SCAN's. A route is a chain of hops that carries Al on without end, at least partly along the named direction, and its migration barrier is its highest point over that defect's lowest form. A guest and its vacancy or extra atom travel together, within about half the cell's width, so routes on which they part are left out. Each activation energy counts from the lowest state in its own cell, so where the boundary binds the mover it can have a higher one than the crystal and still carry more. An activation energy adds the cost of forming that defect from the lowest state of Al in the same cell, with the host's atoms taken from or given to the perfect crystal.", "known_errors": "In random cases without a gap, a second search, twice as hard and on another potential, changed the easiest direction's value by 0.03 eV on average (2% of the mean value), and by over 0.1 eV in 4 of 32, and the other direction's by 0.02 eV on average (1% of the mean value), and by over 0.1 eV in 3 of 32. In tests, mostly of metals' grain boundaries, a new search in a cell of about twice the area changed the easiest direction's value by 0.15 eV on average (8% of the mean value), and by over 0.1 eV in 7 of 12, and the other direction's by 0.13 eV on average (6% of the mean value), and by over 0.1 eV in 3 of 11. One ordered boundary or interface at 0 K isn't a real one, which is more disordered and has many routes.", "lab_check": "This sort missed its lab check, of activation energies in metals. Differences between guests in one metal were off by 0.41 eV, or 148% of their measured size. Differences between metals' self-diffusion were off by 0.50 eV, or 54% of their measured size. Most guests' measurements are of the triple product, which includes segregation, and were compared with the route's top over the guest in the perfect crystal. The median of three of our higher-energy boundaries stood for a polycrystal. Each was taken in its easiest direction, though a real polycrystal needs the harder ones too.", "clean_boundary": {"method": "r²SCAN", "crystal": "hcp", "sigma": 13, "disorientation_deg": 27.8, "work_of_separation_J_m2": 5.06, "roomiest_hole_radius_A": 1.99, "roomiest_hole_radius_in_the_bulk_A": 1.89, "repeat_in_coincidence_cells": 1, "found_by": "A search of 13,219 trials on interatomic potentials, ranked by the learned PET-MAD, varied the grains' slide, the boundary's number of atoms and its repeat, at the crystal's composition. r²SCAN relaxed the lowest candidates, and this is the lowest of those that ended soundly, or the simplest that ties with it."}, "doubts": ["Some of these results are doubtful; see the notes after them."], "in_the_perfect_crystal": [{"defect": "Al on a site", "searched": {"PET-MAD": {"starts": 5, "forms": 1}, "r²SCAN": {"forms": 1}}, "forms": [{"form": "A", "Al": {"neighbours_A": {"Ru": [2.66, 2.66, 2.67, 2.67, 2.67, 2.67, 2.72, 2.72, 2.72, 2.72, 2.72, 2.72]}, "next_atom_beyond_those_A": 3.78, "Voronoi_volume_A3": 13.8, "from_the_nearest_Ru_site_A": 0.0, "Bader_charge_e": 2.05}, "over_the_lowest_form_eV": {"r²SCAN": 0.0}}], "lowest_form_over_the_lowest_state_of_Al_here_eV": {"r²SCAN": 0.0, "PBEsol": 0.0, "RPBE": 0.0}}, {"defect": "Al in place of Ru, with one Ru vacancy", "searched": {"PET-MAD": {"starts": 40, "forms": 11, "paths": 29}, "r²SCAN": {"forms": 8, "paths": 3, "further_tops_looked_at": 2}}, "forms": [{"form": "A", "Al": {"neighbours_A": {"Ru": [2.63, 2.63, 2.67, 2.67, 2.69, 2.71, 2.71, 2.71, 2.71, 2.75, 2.76]}, "next_atom_beyond_those_A": 3.73, "Voronoi_volume_A3": 15.0, "from_the_nearest_Ru_site_A": 0.06, "Bader_charge_e": 1.97}, "emptiest_Ru_site_before_it_was_emptied": {"neighbours_A": {"Ru": [2.64, 2.64, 2.64, 2.64, 2.64, 2.64, 2.7, 2.7, 2.7, 2.7, 2.7, 2.7]}, "next_atom_beyond_those_A": 3.78, "Voronoi_volume_A3": 13.5}, "nearest_atom_to_that_site_now_A": 2.58, "Al_to_that_A": 2.58, "over_the_lowest_form_eV": {"r²SCAN": 0.0}}, {"form": "B", "Al": {"neighbours_A": {"Ru": [2.65, 2.65, 2.65, 2.65, 2.68, 2.68, 2.68, 2.73, 2.73, 2.75, 2.79]}, "next_atom_beyond_those_A": 3.73, "Voronoi_volume_A3": 15.0, "from_the_nearest_Ru_site_A": 0.04, "Bader_charge_e": 1.96}, "emptiest_Ru_site_before_it_was_emptied": {"neighbours_A": {"Ru": [2.64, 2.64, 2.64, 2.64, 2.64, 2.64, 2.7, 2.7, 2.7, 2.7, 2.7, 2.7]}, "next_atom_beyond_those_A": 3.78, "Voronoi_volume_A3": 13.5}, "nearest_atom_to_that_site_now_A": 2.61, "Al_to_that_A": 2.66, "over_the_lowest_form_eV": {"r²SCAN": 0.08}}], "lowest_form_over_the_lowest_state_of_Al_here_eV": {"r²SCAN": 2.63, "PBEsol": 2.81, "RPBE": 2.46}, "main_hops": [{"hop": 1, "between_forms": ["B", "B"], "atoms_that_move_A": [["Al", 2.62]], "Al_at_the_top": {"neighbours_A": {"Ru": [2.37, 2.44, 2.44, 2.53, 2.86, 2.86, 2.86, 2.86]}, "next_atom_beyond_those_A": 3.48, "Voronoi_volume_A3": 16.9, "Bader_charge_e": 2.01}, "top_over_its_two_ends_eV": {"r²SCAN": [0.86, 0.86]}, "top_over_the_lowest_form_eV": {"r²SCAN": 0.94}}, {"hop": 2, "between_forms": ["B", "B"], "atoms_that_move_A": [["Ru", 2.73]], "Ru_at_the_top": {"neighbours_A": {"Al": [2.4], "Ru": [2.45, 2.45, 2.56, 2.8, 2.8, 2.8, 2.81]}, "next_atom_beyond_those_A": 3.44, "Voronoi_volume_A3": 16.8, "Bader_charge_e": -0.35}, "top_over_its_two_ends_eV": {"r²SCAN": [2.04, 2.04]}, "top_over_the_lowest_form_eV": {"r²SCAN": 2.12}}, {"hop": 3, "between_forms": ["A", "B"], "atoms_that_move_A": [["Ru", 2.63]], "Ru_at_the_top": {"neighbours_A": {"Ru": [2.42, 2.47, 2.47], "Al": [2.46]}, "next_atom_beyond_those_A": 2.91, "Voronoi_volume_A3": 17.3, "Bader_charge_e": -0.31}, "top_over_its_two_ends_eV": {"r²SCAN": [2.12, 2.04]}, "top_over_the_lowest_form_eV": {"r²SCAN": 2.12}}], "lowest_route_in_any_direction": {"hops_in_a_repeat": 5, "repeat_A": 2.7, "highest_hop": 3, "migration_barrier_eV": {"r²SCAN": 2.12, "PBEsol": 2.23, "RPBE": 1.97}}}, {"defect": "Al as an interstitial, or on a site beside an interstitial Ru atom", "not_calculated": "The learned potential put this defect's forms, and any routes that it found, over 1 eV above another's."}], "at_the_boundary": [{"defect": "Al on a site", "searched": {"PET-MAD": {"starts": 29, "forms": 13}, "r²SCAN": {"forms": 5}}, "forms": [{"form": "A", "Al": {"height_A": 0.63, "neighbours_A": {"Ru": [2.41, 2.5, 2.55, 2.57, 2.58, 2.58, 2.62, 2.62, 2.71]}, "next_atom_beyond_those_A": 3.34, "Voronoi_volume_A3": 13.8, "from_the_nearest_Ru_site_A": 0.21, "Bader_charge_e": 2.06}, "over_the_lowest_form_eV": {"r²SCAN": 0.0}}], "lowest_form_over_the_lowest_state_of_Al_here_eV": {"r²SCAN": 0.0, "PBEsol": 0.0, "RPBE": 0.0}}, {"defect": "Al in place of Ru, with one Ru vacancy", "searched": {"PET-MAD": {"starts": 292, "forms": 266, "paths": 526}, "r²SCAN": {"forms": 14, "paths": 13, "further_tops_looked_at": 13}}, "forms": [{"form": "A", "Al": {"height_A": 0.64, "neighbours_A": {"Ru": [2.38, 2.44, 2.52, 2.55, 2.56, 2.57, 2.59, 2.59, 2.7]}, "next_atom_beyond_those_A": 3.31, "Voronoi_volume_A3": 13.4, "from_the_nearest_Ru_site_A": 0.16, "Bader_charge_e": 2.08}, "emptiest_Ru_site_before_it_was_emptied": {"height_A": 0.56, "neighbours_A": {"Ru": [2.4, 2.46, 2.55, 2.61, 2.61, 2.64, 2.64, 2.64, 2.83, 3.13, 3.13]}, "next_atom_beyond_those_A": 3.53, "Voronoi_volume_A3": 13.9}, "nearest_atom_to_that_site_now_A": 2.17, "Al_to_that_A": 4.26, "over_the_lowest_form_eV": {"r²SCAN": 0.0}}, {"form": "B", "Al": {"height_A": 0.62, "neighbours_A": {"Ru": [2.38, 2.49, 2.54, 2.58, 2.58, 2.59, 2.66, 2.66, 2.71]}, "next_atom_beyond_those_A": 3.28, "Voronoi_volume_A3": 13.8, "from_the_nearest_Ru_site_A": 0.19, "Bader_charge_e": 2.06}, "emptiest_Ru_site_before_it_was_emptied": {"height_A": 0.56, "neighbours_A": {"Ru": [2.4, 2.46, 2.55, 2.61, 2.61, 2.64, 2.64, 2.64, 2.83, 3.13, 3.13]}, "next_atom_beyond_those_A": 3.53, "Voronoi_volume_A3": 13.9}, "nearest_atom_to_that_site_now_A": 2.14, "Al_to_that_A": 5.19, "over_the_lowest_form_eV": {"r²SCAN": 0.21}}, {"form": "C", "Al": {"height_A": 0.64, "neighbours_A": {"Ru": [2.72, 2.73, 2.76, 2.76, 2.78, 2.79, 2.79, 2.92, 2.94, 3.04, 3.13, 3.21]}, "next_atom_beyond_those_A": 3.63, "Voronoi_volume_A3": 17.5, "from_the_nearest_Ru_site_A": 0.42, "Bader_charge_e": 1.58}, "emptiest_Ru_site_before_it_was_emptied": {"height_A": 0.56, "neighbours_A": {"Ru": [2.4, 2.46, 2.55, 2.61, 2.61, 2.64, 2.64, 2.64, 2.83, 3.13, 3.13]}, "next_atom_beyond_those_A": 3.53, "Voronoi_volume_A3": 13.9}, "nearest_atom_to_that_site_now_A": 2.09, "Al_to_that_A": 2.09, "over_the_lowest_form_eV": {"r²SCAN": 0.26}}, {"form": "D", "Al": {"height_A": 1.98, "neighbours_A": {"Ru": [2.53, 2.55, 2.57, 2.58, 2.61, 2.65, 2.67, 2.72, 2.8, 2.84]}, "next_atom_beyond_those_A": 3.54, "Voronoi_volume_A3": 14.8, "from_the_nearest_Ru_site_A": 0.12, "Bader_charge_e": 1.98}, "emptiest_Ru_site_before_it_was_emptied": {"height_A": 0.56, "neighbours_A": {"Ru": [2.4, 2.46, 2.55, 2.61, 2.61, 2.64, 2.64, 2.64, 2.83, 3.13, 3.13]}, "next_atom_beyond_those_A": 3.53, "Voronoi_volume_A3": 13.9}, "nearest_atom_to_that_site_now_A": 2.16, "Al_to_that_A": 2.56, "over_the_lowest_form_eV": {"r²SCAN": 0.61}}, {"form": "E", "Al": {"height_A": 0.74, "neighbours_A": {"Ru": [2.5, 2.64, 2.65, 2.73, 2.75, 2.75, 2.79, 2.79, 2.87, 2.87, 2.91, 2.92]}, "next_atom_beyond_those_A": 3.86, "Voronoi_volume_A3": 14.8, "from_the_nearest_Ru_site_A": 0.14, "Bader_charge_e": 1.84}, "emptiest_Ru_site_before_it_was_emptied": {"height_A": 1.82, "neighbours_A": {"Ru": [2.4, 2.58, 2.59, 2.59, 2.61, 2.62, 2.69, 2.69, 2.72, 2.72, 2.82]}, "next_atom_beyond_those_A": 3.49, "Voronoi_volume_A3": 13.3}, "nearest_atom_to_that_site_now_A": 2.14, "Al_to_that_A": 3.41, "over_the_lowest_form_eV": {"r²SCAN": 0.78}}, {"form": "F", "Al": {"height_A": 2.37, "neighbours_A": {"Ru": [2.32, 2.38, 2.38, 2.43, 2.55, 2.56, 2.64, 2.64, 2.83]}, "next_atom_beyond_those_A": 3.15, "Voronoi_volume_A3": 12.6, "from_the_nearest_Ru_site_A": 0.55, "Bader_charge_e": 2.14}, "emptiest_Ru_site_before_it_was_emptied": {"height_A": 0.67, "neighbours_A": {"Ru": [2.6, 2.61, 2.61, 2.64, 2.64, 2.66, 2.66, 2.68, 2.69, 2.69, 2.78]}, "next_atom_beyond_those_A": 3.67, "Voronoi_volume_A3": 13.8}, "nearest_atom_to_that_site_now_A": 1.86, "Al_to_that_A": 3.03, "host_atoms_well_off_their_sites": 2, "over_the_lowest_form_eV": {"r²SCAN": 1.16}}], "lowest_form_over_the_lowest_state_of_Al_here_eV": {"r²SCAN": 1.2, "PBEsol": 1.3, "RPBE": 1.14}, "main_hops": [{"hop": 1, "between_forms": ["D", "A"], "atoms_that_move_A": [["Al", 2.48], ["Ru", 2.3]], "Al_at_the_top": {"height_A": 0.72, "neighbours_A": {"Ru": [2.42, 2.47, 2.47, 2.52, 2.55, 2.7, 2.77, 2.8, 2.81]}, "next_atom_beyond_those_A": 3.18, "Voronoi_volume_A3": 14.3, "Bader_charge_e": 2.01}, "top_over_its_two_ends_eV": {"r²SCAN": [0.8, 1.41]}, "top_over_the_lowest_form_eV": {"r²SCAN": 1.41}}, {"hop": 2, "between_forms": ["C", "B"], "atoms_that_move_A": [["Ru", 2.79], ["Al", 2.27]], "Al_at_the_top": {"height_A": 0.63, "neighbours_A": {"Ru": [2.5, 2.61, 2.64, 2.64, 2.77, 2.88, 2.89, 3.04, 3.04]}, "next_atom_beyond_those_A": 3.31, "Voronoi_volume_A3": 16.9, "Bader_charge_e": 1.76}, "top_over_its_two_ends_eV": {"r²SCAN": [1.23, 1.28]}, "top_over_the_lowest_form_eV": {"r²SCAN": 1.49}}, {"hop": 3, "between_forms": ["F", "D"], "atoms_that_move_A": [["Ru", 1.78]], "Ru_at_the_top": {"height_A": 0.0, "neighbours_A": {"Ru": [2.41, 2.47, 2.47], "Al": [2.42]}, "next_atom_beyond_those_A": 2.77, "Voronoi_volume_A3": 16.0, "Bader_charge_e": -0.27}, "top_over_its_two_ends_eV": {"r²SCAN": [0.41, 0.96]}, "top_over_the_lowest_form_eV": {"r²SCAN": 1.57}}, {"hop": 4, "between_forms": ["C", "E"], "atoms_that_move_A": [["Ru", 1.95]], "Ru_at_the_top": {"height_A": 0.55, "neighbours_A": {"Al": [2.51], "Ru": [2.56, 2.56, 2.71, 2.72, 2.72, 2.72]}, "next_atom_beyond_those_A": 3.24, "Voronoi_volume_A3": 16.8, "Bader_charge_e": -0.38, "moment_muB": 0.78}, "top_over_its_two_ends_eV": {"r²SCAN": [1.45, 0.92]}, "top_over_the_lowest_form_eV": {"r²SCAN": 1.71}}], "lowest_route_along_[0001]": {"hops_in_a_repeat": 8, "repeat_A": {"[0001]": 4.26, "[5-720]": 0.0}, "highest_hop": 3, "migration_barrier_eV": {"r²SCAN": 1.57, "PBEsol": 1.65, "RPBE": 1.46}}, "lowest_route_along_[5-720]": {"hops_in_a_repeat": 22, "repeat_A": {"[0001]": 0.0, "[5-720]": 9.75}, "highest_hop": 4, "migration_barrier_eV": {"r²SCAN": 1.71, "PBEsol": 1.71, "RPBE": 1.55}}}, {"defect": "Al as an interstitial, or on a site beside an interstitial Ru atom", "searched": {"PET-MAD": {"starts": 164, "forms": 47, "paths": 480}, "r²SCAN": {"forms": 15, "paths": 13, "further_tops_looked_at": 11}}, "forms": [{"form": "A", "Al": {"height_A": 0.66, "neighbours_A": {"Ru": [2.23, 2.28, 2.34, 2.49, 2.52, 2.53, 2.56, 2.57, 2.75]}, "next_atom_beyond_those_A": 3.25, "Voronoi_volume_A3": 11.8, "from_the_nearest_Ru_site_A": 1.74, "Bader_charge_e": 2.13}, "over_the_lowest_form_eV": {"r²SCAN": 0.0}}, {"form": "B", "Al": {"height_A": 1.81, "neighbours_A": {"Ru": [2.22, 2.3, 2.49, 2.49, 2.53, 2.53, 2.63, 2.63]}, "next_atom_beyond_those_A": 3.14, "Voronoi_volume_A3": 13.0, "from_the_nearest_Ru_site_A": 0.85, "Bader_charge_e": 2.09}, "Ru_atom_farthest_off_a_site": {"height_A": 0.29, "neighbours_A": {"Al": [2.22], "Ru": [2.48, 2.48, 2.55, 2.58, 2.58, 2.6, 2.61, 2.69, 3.03, 3.04]}, "next_atom_beyond_those_A": 3.54, "Voronoi_volume_A3": 12.7, "from_the_nearest_Ru_site_A": 1.38}, "Al_to_that_A": 2.22, "host_atoms_well_off_their_sites": 1, "over_the_lowest_form_eV": {"r²SCAN": 0.13}}, {"form": "C", "Al": {"height_A": 1.77, "neighbours_A": {"Ru": [2.4, 2.41, 2.42, 2.44, 2.49, 2.65]}, "next_atom_beyond_those_A": 3.0, "Voronoi_volume_A3": 14.5, "from_the_nearest_Ru_site_A": 1.26, "Bader_charge_e": 2.06}, "Ru_atom_farthest_off_a_site": {"height_A": 0.15, "neighbours_A": {"Ru": [2.29, 2.49, 2.5, 2.55, 2.57, 2.64, 2.72, 2.73, 2.76, 2.84]}, "next_atom_beyond_those_A": 3.3, "Voronoi_volume_A3": 13.5, "from_the_nearest_Ru_site_A": 1.26}, "Al_to_that_A": 4.07, "host_atoms_well_off_their_sites": 3, "over_the_lowest_form_eV": {"r²SCAN": 0.42}}, {"form": "D", "Al": {"height_A": 2.15, "neighbours_A": {"Ru": [2.43, 2.47, 2.59, 2.59, 2.62, 2.67, 2.67, 2.72, 2.72, 2.75, 2.8, 3.02]}, "next_atom_beyond_those_A": 3.51, "Voronoi_volume_A3": 13.2, "from_the_nearest_Ru_site_A": 0.34, "Bader_charge_e": 2.1}, "Ru_atom_farthest_off_a_site": {"height_A": 0.54, "neighbours_A": {"Ru": [2.19, 2.39, 2.5, 2.52, 2.53, 2.63, 2.64, 2.81], "Al": [2.47]}, "next_atom_beyond_those_A": 3.24, "Voronoi_volume_A3": 12.5, "from_the_nearest_Ru_site_A": 1.65}, "Al_to_that_A": 2.47, "host_atoms_well_off_their_sites": 1, "over_the_lowest_form_eV": {"r²SCAN": 0.68}}, {"form": "E", "Al": {"height_A": 2.25, "neighbours_A": {"Ru": [2.54, 2.56, 2.57, 2.64, 2.65, 2.74, 2.75, 2.79, 2.81, 2.84, 2.91]}, "next_atom_beyond_those_A": 3.35, "Voronoi_volume_A3": 14.7, "from_the_nearest_Ru_site_A": 0.15, "Bader_charge_e": 1.98}, "Ru_atom_farthest_off_a_site": {"height_A": 0.39, "neighbours_A": {"Ru": [2.13, 2.44, 2.54, 2.55, 2.57, 2.59, 2.59, 2.6, 2.63]}, "next_atom_beyond_those_A": 3.28, "Voronoi_volume_A3": 12.6, "from_the_nearest_Ru_site_A": 1.43}, "Al_to_that_A": 3.8, "host_atoms_well_off_their_sites": 1, "over_the_lowest_form_eV": {"r²SCAN": 0.93}}, {"form": "F", "Al": {"height_A": 2.27, "neighbours_A": {"Ru": [2.57, 2.65, 2.65, 2.69, 2.7, 2.7, 2.71, 2.71, 2.77, 2.81, 2.87]}, "next_atom_beyond_those_A": 3.44, "Voronoi_volume_A3": 15.0, "from_the_nearest_Ru_site_A": 0.06, "Bader_charge_e": 2.01}, "Ru_atom_farthest_off_a_site": {"height_A": 0.61, "neighbours_A": {"Ru": [2.31, 2.38, 2.44, 2.45, 2.62, 2.72, 2.8, 2.86, 2.89]}, "next_atom_beyond_those_A": 3.21, "Voronoi_volume_A3": 14.6, "from_the_nearest_Ru_site_A": 1.67}, "Al_to_that_A": 3.44, "host_atoms_well_off_their_sites": 2, "over_the_lowest_form_eV": {"r²SCAN": 1.25}}], "lowest_form_over_the_lowest_state_of_Al_here_eV": {"r²SCAN": 1.84, "PBEsol": 1.91, "RPBE": 1.74}, "main_hops": [{"hop": 1, "between_forms": ["C", "B"], "atoms_that_move_A": [["Ru", 1.57], ["Ru", 1.31], ["Al", 1.15]], "Al_at_the_top": {"height_A": 1.83, "neighbours_A": {"Ru": [2.28, 2.32, 2.41, 2.44, 2.5, 2.64, 2.76]}, "next_atom_beyond_those_A": 3.09, "Voronoi_volume_A3": 13.5, "Bader_charge_e": 2.04}, "top_over_its_two_ends_eV": {"r²SCAN": [0.54, 0.82]}, "top_over_the_lowest_form_eV": {"r²SCAN": 0.95}}, {"hop": 2, "between_forms": ["E", "F"], "atoms_that_move_A": [["Ru", 1.66], ["Ru", 0.95]], "Ru_at_the_top": {"height_A": 0.65, "neighbours_A": {"Ru": [2.35, 2.39, 2.4, 2.5, 2.6, 2.82, 2.84]}, "next_atom_beyond_those_A": 2.98, "Voronoi_volume_A3": 15.3, "Bader_charge_e": 0.04}, "top_over_its_two_ends_eV": {"r²SCAN": [0.4, 0.08]}, "top_over_the_lowest_form_eV": {"r²SCAN": 1.33}}, {"hop": 3, "between_forms": ["D", "C"], "atoms_that_move_A": [["Ru", 2.07], ["Al", 2.03], ["Ru", 1.51], ["Ru", 1.24], ["Ru", 1.08]], "Al_at_the_top": {"height_A": 1.71, "neighbours_A": {"Ru": [2.4, 2.43, 2.5, 2.52, 2.59, 2.73, 2.77]}, "next_atom_beyond_those_A": 3.06, "Voronoi_volume_A3": 15.3, "Bader_charge_e": 1.99}, "top_over_its_two_ends_eV": {"r²SCAN": [0.9, 1.16]}, "top_over_the_lowest_form_eV": {"r²SCAN": 1.58}}], "lowest_route_along_[0001]": {"hops_in_a_repeat": 6, "repeat_A": {"[0001]": 4.26, "[5-720]": 0.0}, "highest_hop": 2, "migration_barrier_eV": {"r²SCAN": 1.33, "PBEsol": 1.57, "RPBE": 1.24}}, "lowest_route_along_[5-720]": {"hops_in_a_repeat": 18, "repeat_A": {"[0001]": 0.0, "[5-720]": 9.75}, "highest_hop": 3, "migration_barrier_eV": {"r²SCAN": 1.58, "PBEsol": 1.7, "RPBE": 1.44}}}], "result": {"in the perfect crystal": {"carried_in_r²SCAN_by": "Al in place of Ru, with one Ru vacancy", "activation_energy_eV": {"r²SCAN": 4.75, "PBEsol": 5.04, "RPBE": 4.43}}, "along [0001]": {"carried_in_r²SCAN_by": "Al in place of Ru, with one Ru vacancy", "activation_energy_eV": {"r²SCAN": 2.76, "PBEsol": 2.95, "RPBE": 2.6}}, "along [5-720]": {"carried_in_r²SCAN_by": "Al in place of Ru, with one Ru vacancy", "activation_energy_eV": {"r²SCAN": 2.9, "PBEsol": 3.01, "RPBE": 2.69}}, "segregation_energy_eV_negative_if_bound": {"r²SCAN": -0.74, "PBEsol": -0.8, "RPBE": -0.69}, "easiest_top_over_the_lowest_state_in_the_perfect_crystal_eV": {"r²SCAN": 2.02, "PBEsol": 2.16, "RPBE": 1.91}, "easiest_direction_less_the_perfect_crystal_eV": {"r²SCAN": -1.99, "PBEsol": -2.08, "RPBE": -1.83}, "agreement": "The methods agree on the sign. In r²SCAN, PBEsol and RPBE the activation energy is lower along the boundary. They span 0.25 eV, or 12% of the largest.", "with_the_segregation_energy_counted": {"about": "That difference plus the segregation energy is the change in the activation energy of the flux of Al, while it's dilute and in equilibrium with the perfect crystal. A strongly bound one soon fills its sites, and then gains less.", "easiest_direction_less_the_perfect_crystal_eV": {"r²SCAN": -2.73, "PBEsol": -2.88, "RPBE": -2.52}, "agreement": "The methods agree on the sign. In r²SCAN, PBEsol and RPBE that flux has a lower activation energy along the boundary. They span 0.36 eV, or 12% of the largest."}, "log10_rates": {"about": "The common logarithm of (kT/h) exp(−E/kT), per second, with that activation energy as E. The prefactor is assumed, and entropies and correlation are left out, so it may be off by a few powers of ten.", "at_100_C": {"easiest direction": {"r²SCAN": -24.4, "PBEsol": -27.0, "RPBE": -22.2, "spread": 4.8}, "perfect crystal": {"r²SCAN": -51.3, "PBEsol": -55.2, "RPBE": -46.9, "spread": 8.3}}, "at_400_C": {"easiest direction": {"r²SCAN": -7.5, "PBEsol": -8.9, "RPBE": -6.3, "spread": 2.6}, "perfect crystal": {"r²SCAN": -22.4, "PBEsol": -24.6, "RPBE": -20.0, "spread": 4.6}}}}, "structures": {"of": "Al in place of Ru, with one Ru vacancy, at the boundary, relaxed in r²SCAN", "cell_A": [[8.5247, 0.0, 0.0], [4.2623, 9.7498, 0.0], [0.0, 0.0, 23.9904]], "boundary_at_z_A": 12.0, "symbols": "Ru Ru Ru Ru Ru Ru Ru Ru Ru Ru Ru Ru Ru Ru Ru Ru Ru Ru Ru Ru Ru Ru Ru Ru Ru Ru Ru Ru Ru Ru Ru Ru Ru Ru Ru Ru Ru Ru Ru Ru Ru Ru Ru Ru Ru Ru Ru Ru Ru Ru Ru Ru Ru Ru Ru Ru Ru Ru Ru Ru Ru Ru Ru Ru Ru Ru Ru Ru Ru Ru Ru Ru Ru Ru Ru Ru Ru Ru Ru Ru Ru Ru Ru Ru Ru Ru Ru Ru Ru Ru Ru Ru Ru Ru Ru Ru Ru Ru Ru Ru Ru Ru Ru Ru Ru Ru Ru Ru Ru Ru Ru Ru Ru Ru Ru Ru Ru Ru Ru Ru Ru Ru Ru Ru Ru Ru Ru Ru Ru Ru Ru Ru Ru Ru Ru Ru Ru Ru Ru Ru Ru Ru Al", "lowest_form_A": [[3.2, 2.25, 0.56], [1.07, 8.08, 0.67], [3.2, 9.56, 0.87], [1.07, 5.43, 0.98], [3.2, 6.9, 1.82], [1.07, 2.8, 1.96], [1.07, 7.67, 22.03], [3.2, 2.03, 22.17], [1.07, 0.56, 23.01], [3.2, 4.69, 23.12], [1.07, 3.2, 23.32], [3.2, 7.13, 23.43], [7.46, 2.25, 0.56], [5.33, 8.08, 0.67], [7.46, 9.56, 0.87], [5.33, 5.43, 0.98], [7.46, 6.9, 1.82], [5.33, 2.8, 1.96], [5.33, 7.67, 22.03], [7.46, 2.03, 22.17], [5.33, 0.56, 23.01], [7.46, 4.69, 23.12], [5.33, 3.2, 23.32], [7.46, 7.13, 23.43], [3.2, 4.31, 2.24], [1.07, 0.18, 2.5], [3.2, 1.62, 3.05], [1.07, 7.26, 3.26], [3.2, 8.77, 3.6], [1.07, 4.66, 3.78], [3.2, 6.12, 4.34], [1.07, 2.02, 4.55], [3.2, 3.52, 4.9], [1.07, 9.16, 5.1], [3.19, 0.89, 5.66], [1.07, 6.51, 5.85], [3.2, 8.03, 6.21], [1.07, 3.89, 6.42], [3.2, 5.37, 6.96], [1.07, 1.27, 7.2], [3.2, 2.77, 7.51], [1.07, 8.44, 7.72], [3.2, 0.14, 8.28], [1.07, 5.73, 8.47], [3.2, 7.26, 8.79], [1.07, 3.18, 9.02], [3.21, 4.6, 9.61], [1.07, 0.43, 9.8], [3.28, 2.01, 10.16], [1.07, 7.6, 10.18], [3.17, 9.07, 11.08], [1.07, 5.0, 11.3], [3.23, 6.49, 11.34], [1.07, 7.52, 12.54], [3.27, 1.74, 12.52], [1.07, 0.22, 12.85], [3.21, 4.4, 13.0], [1.07, 2.95, 13.69], [3.2, 7.01, 13.94], [1.07, 5.5, 14.19], [3.2, 9.62, 14.45], [1.07, 8.18, 15.01], [3.21, 2.51, 15.13], [1.07, 1.03, 15.48], [3.2, 5.11, 15.71], [1.07, 3.62, 16.25], [3.2, 7.75, 16.5], [1.07, 6.24, 16.84], [3.2, 0.61, 17.02], [1.07, 8.87, 17.58], [3.2, 3.22, 17.76], [1.07, 1.72, 18.14], [3.2, 5.83, 18.35], [1.07, 4.34, 18.87], [3.2, 8.46, 19.11], [1.07, 6.96, 19.44], [3.2, 1.31, 19.64], [1.07, 9.58, 20.23], [3.2, 3.93, 20.38], [1.07, 2.43, 20.73], [3.2, 6.53, 20.93], [1.07, 5.07, 21.49], [3.2, 9.19, 21.76], [7.46, 4.31, 2.24], [5.33, 0.18, 2.5], [7.46, 1.62, 3.05], [5.33, 7.26, 3.26], [7.46, 8.77, 3.6], [5.33, 4.66, 3.78], [7.46, 6.12, 4.34], [5.33, 2.02, 4.56], [7.46, 3.52, 4.9], [5.33, 9.15, 5.1], [7.46, 0.89, 5.66], [5.33, 6.51, 5.86], [7.46, 8.03, 6.21], [5.33, 3.89, 6.45], [7.46, 5.37, 6.96], [5.33, 1.27, 7.18], [7.46, 2.77, 7.51], [5.33, 8.43, 7.71], [7.46, 0.14, 8.28], [5.33, 5.73, 8.47], [7.46, 7.26, 8.79], [5.33, 3.16, 9.06], [7.45, 4.6, 9.61], [5.33, 0.46, 9.84], [7.38, 2.01, 10.16], [5.33, 7.62, 10.18], [7.48, 9.08, 11.08], [5.33, 4.85, 11.32], [7.43, 6.49, 11.34], [5.33, 7.52, 12.54], [7.4, 1.74, 12.52], [5.33, 0.24, 12.81], [7.45, 4.4, 13.0], [5.33, 2.94, 13.57], [7.46, 7.01, 13.94], [5.33, 5.48, 14.18], [7.46, 9.62, 14.45], [5.33, 8.18, 15.02], [7.45, 2.51, 15.13], [5.33, 1.02, 15.49], [7.46, 5.11, 15.71], [5.33, 3.62, 16.2], [7.46, 7.75, 16.5], [5.33, 6.23, 16.83], [7.46, 0.61, 17.02], [5.33, 8.86, 17.59], [7.46, 3.22, 17.75], [5.33, 1.72, 18.13], [7.46, 5.83, 18.35], [5.33, 4.34, 18.87], [7.46, 8.46, 19.11], [5.33, 6.96, 19.44], [7.46, 1.31, 19.64], [5.33, 9.58, 20.23], [7.46, 3.93, 20.38], [5.33, 2.43, 20.73], [7.46, 6.53, 20.93], [5.33, 5.07, 21.49], [7.46, 9.19, 21.76], [1.07, 2.48, 11.35]], "top_of_the_easiest_route_A": [[3.2, 2.25, 0.56], [1.07, 8.08, 0.67], [3.2, 9.56, 0.87], [1.07, 5.43, 0.98], [3.2, 6.9, 1.82], [1.07, 2.8, 1.96], [1.07, 7.67, 22.03], [3.2, 2.03, 22.17], [1.07, 0.56, 23.01], [3.2, 4.69, 23.12], [1.07, 3.2, 23.32], [3.2, 7.13, 23.43], [7.46, 2.25, 0.56], [5.33, 8.08, 0.67], [7.46, 9.56, 0.87], [5.33, 5.43, 0.98], [7.46, 6.9, 1.82], [5.33, 2.8, 1.96], [5.33, 7.67, 22.03], [7.46, 2.03, 22.17], [5.33, 0.56, 23.01], [7.46, 4.69, 23.12], [5.33, 3.2, 23.32], [7.46, 7.13, 23.43], [3.2, 4.3, 2.24], [1.07, 0.17, 2.5], [3.2, 1.62, 3.04], [1.07, 7.26, 3.26], [3.2, 8.77, 3.6], [1.07, 4.65, 3.77], [3.2, 6.11, 4.34], [1.07, 2.0, 4.56], [3.2, 3.52, 4.88], [1.08, 9.15, 5.1], [3.21, 0.87, 5.65], [1.08, 6.48, 5.85], [3.21, 8.01, 6.2], [1.07, 3.87, 6.45], [3.21, 5.34, 6.97], [1.07, 1.25, 7.21], [3.22, 2.76, 7.44], [1.1, 8.39, 7.7], [3.21, 0.03, 8.14], [1.08, 5.7, 8.47], [3.2, 7.21, 8.8], [1.03, 3.12, 9.09], [3.2, 4.57, 9.61], [1.08, 0.43, 9.94], [1.06, 7.62, 10.19], [3.19, 9.05, 11.16], [1.13, 4.75, 11.37], [3.18, 6.45, 11.36], [1.06, 7.5, 12.54], [2.4, 2.0, 12.0], [0.95, 0.21, 12.86], [3.22, 4.42, 13.06], [0.96, 3.02, 13.64], [3.18, 7.02, 13.95], [1.05, 5.52, 14.22], [3.16, 9.65, 14.45], [1.04, 8.21, 15.0], [3.18, 2.55, 15.12], [1.07, 1.04, 15.48], [3.19, 5.13, 15.72], [1.06, 3.65, 16.24], [3.19, 7.78, 16.49], [1.06, 6.27, 16.84], [3.18, 0.63, 17.04], [1.05, 8.89, 17.59], [3.18, 3.24, 17.74], [1.06, 1.74, 18.13], [3.19, 5.86, 18.36], [1.06, 4.36, 18.88], [3.19, 8.47, 19.11], [1.06, 6.98, 19.44], [3.19, 1.32, 19.64], [1.06, 9.59, 20.24], [3.19, 3.94, 20.39], [1.06, 2.44, 20.73], [3.19, 6.54, 20.93], [1.06, 5.08, 21.49], [3.2, 9.2, 21.77], [7.46, 4.3, 2.24], [5.33, 0.17, 2.5], [7.47, 1.62, 3.05], [5.33, 7.26, 3.25], [7.47, 8.77, 3.59], [5.34, 4.65, 3.77], [7.47, 6.11, 4.34], [5.34, 2.0, 4.56], [7.47, 3.51, 4.9], [5.33, 9.15, 5.1], [7.47, 0.87, 5.67], [5.33, 6.49, 5.85], [7.47, 8.0, 6.19], [5.35, 3.89, 6.41], [7.47, 5.36, 6.96], [5.36, 1.24, 7.19], [7.47, 2.75, 7.51], [5.32, 8.4, 7.72], [7.47, 0.11, 8.32], [5.34, 5.71, 8.47], [7.47, 7.23, 8.76], [5.4, 3.16, 9.07], [7.49, 4.58, 9.6], [5.37, 0.41, 9.84], [7.46, 2.0, 10.21], [5.33, 7.6, 10.18], [7.44, 8.99, 11.62], [5.36, 4.93, 11.25], [7.51, 6.44, 11.33], [4.78, 2.42, 11.46], [5.36, 7.43, 12.54], [7.42, 1.82, 12.53], [5.35, 0.31, 12.86], [7.44, 4.46, 13.05], [5.4, 2.97, 13.72], [7.46, 7.05, 13.92], [5.32, 5.52, 14.25], [7.44, 9.73, 14.29], [5.32, 8.21, 14.98], [7.45, 2.52, 15.19], [5.28, 1.05, 15.5], [7.45, 5.13, 15.74], [5.32, 3.65, 16.28], [7.45, 7.79, 16.47], [5.32, 6.26, 16.84], [7.45, 0.63, 17.02], [5.33, 8.89, 17.58], [7.45, 3.25, 17.77], [5.32, 1.74, 18.14], [7.45, 5.87, 18.35], [5.32, 4.36, 18.89], [7.45, 8.48, 19.1], [5.32, 6.98, 19.44], [7.45, 1.32, 19.64], [5.32, 9.59, 20.24], [7.46, 3.94, 20.4], [5.32, 2.44, 20.74], [7.46, 6.54, 20.93], [5.32, 5.08, 21.49], [7.46, 9.2, 21.77], [3.17, 1.84, 9.7]]}, "notes_on_the_results": {"doubts": ["For Al as an interstitial, or on a site beside an interstitial Ru atom, at the boundary: its highest hop along [5-720] moves 5 atoms at once, by 7.9 Å in all, in a cell only 8.5 Å wide, so its barrier may depend on that width."]}, "run_times": ["search for forms and paths on the learned potential PET-MAD, 24 runs (95 to 145 atoms): 2 to 2,809 s each on 8 vCPUs (AMD EPYC, AMD EPYC 9755, Intel Xeon).", "search for forms and paths on the learned potential PET-MAD, 3 runs (143 to 145 atoms): 40 to 1,936 s each on 16 vCPUs (AMD EPYC, AMD EPYC 9755, Intel Xeon).", "force constants on the learned potential PET-MAD, from which DFT's optimiser starts, 19 runs (143 to 145 atoms): 37 to 264 s each on 8 vCPUs (AMD EPYC, AMD EPYC 9755, Intel Xeon).", "r²SCAN relaxations of forms, paths and saddles in the DFT code, 25 runs (143 to 145 atoms): 14 to 176 s each on one H100.", "r²SCAN single point, with a search for lower electronic states, in the DFT code, 20 runs (143 to 145 atoms): 50 to 86 s each on one H100.", "PBEsol stresses of the perfect crystal, for its lattice, in the DFT code (2 atoms): 13 s on 16 vCPUs (AMD EPYC).", "PBEsol single point, with a search for lower electronic states, in the DFT code, 7 runs (143 to 145 atoms): 22 to 25 s each on one H100.", "RPBE stresses of the perfect crystal, for its lattice, in the DFT code (2 atoms): 13 s on 16 vCPUs (AMD EPYC).", "RPBE single point, with a search for lower electronic states, in the DFT code, 7 runs (143 to 145 atoms): 24 to 32 s each on one H100.", "r²SCAN single point, with a search for lower electronic states, in the DFT code (144 atoms): 60 s on one H200.", "PBEsol single point, with a search for lower electronic states, in the DFT code (144 atoms): 22 s on one H200.", "RPBE single point, with a search for lower electronic states, in the DFT code (144 atoms): 25 s on one H200.", "r²SCAN relaxations of forms, paths and saddles in the DFT code, 12 runs (95 to 96 atoms): 205 to 770 s each on 8 vCPUs (AMD EPYC 9755, Intel Xeon Platinum 8488C).", "r²SCAN single point, with a search for lower electronic states, in the DFT code, 7 runs (95 to 96 atoms): 676 to 1,257 s each on 8 vCPUs (AMD EPYC, AMD EPYC 9755).", "PBEsol single point, with a search for lower electronic states, in the DFT code, 5 runs (95 to 96 atoms): 238 to 498 s each on 8 vCPUs (AMD EPYC, AMD EPYC 9755).", "RPBE single point, with a search for lower electronic states, in the DFT code, 5 runs (95 to 96 atoms): 251 to 616 s each on 8 vCPUs (AMD EPYC, AMD EPYC 9755)."]}